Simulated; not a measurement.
{"series": "Ni clusters on Mo(110), with half a layer of O in threefold hollows (2×1)", "what_changes": "the number of atoms", "about": "These values are gathered from the members' own records, and the series may have further members that aren't given here. A pair of members is compared in the methods that have both. The methods disagree on it if two put it in opposite orders, each by more than any stated margin, and it's otherwise too close to tell if one is within that margin. Signs are counted likewise. A percentage is null where the mean size is within the margin. Agreement between methods doesn't show that they're right.", "quantities": [{"quantity": "energy per atom over the bulk metal, in eV", "methods_and_checks": ["Slab DFT in our DFT code, on the lowest flat and heaped clusters that a search with learned potentials and DFT found. Each semilocal method relaxed those, and any hybrid's or VASP's values are single points. A positive binding is a gain. One that breaks or much stretches a bond of the slab counts as reacted, and is used only where no other was found, or where most clusters react. A cluster is heaped if an atom sits on top of others, or stands over 1.2 Å above one and clearly further from the slab, so an upright one counts. Any other is called flat, and can be tilted, puckered or even three-dimensional. Either may be a saddle. This method missed our own marks against measurements. In r²SCAN+rVV10, dimers' binding on metals had a median error of 47% (0.09 eV; always guessing the measured median gives 34%), too strong in 6 of 14, with the right sign in 10 of 11 changes over 0.1 eV. Lone atoms' binding, nearly all on metals, had a median error of 26% (0.53 eV; always guessing the measured median gives 15%), too strong in 21 of 26, with the right sign in 48 of 62 changes over 0.1 eV. Whether the flat cluster of six is the lower gave the observed wetting in 50 of 59 pairs, and wrongly said 'wets' in 9 and 'does not wet' in 0, while guessing that metals alone are wetted gets 50. No nitride, silica or passivated face was among these. The search can miss a form's lowest cluster, and the slab, its mesh or a sheet's cell can be too small. A search of twice the effort from another seed, on 25 random pairs whose surface mostly stays intact, ended over 0.1 eV lower for 8 of 129 structures and as much higher for 1 (by at most 1.2 eV, or 11% of that one's binding against free atoms). It found 6 forms that the first hadn't, and missed 3. With a denser mesh (and a metal one layer thicker) or a wider sheet, the binding per atom of 12 clusters of four against free atoms moved by at most 0.09 eV (2%). Heaped less flat moved by at most 0.11 eV (10% of its mean size), but for one case whose new search missed the lowest heap, by 2.0 eV."], "members": [{"member": "2 atoms", "note": "The surface reacts, and a lower structure may well have been missed.", "r²SCAN+rVV10": 1.07, "RPBE": 0.86}, {"member": "3 atoms", "note": "The surface reacts, and a lower structure may well have been missed.", "r²SCAN+rVV10": 0.82, "RPBE": 0.7}], "agreement": {"margin": 0.04, "RPBE against r²SCAN+rVV10": {"on_each_member's_sign": {"agree": 2, "disagree": 0}, "on_each_pair's_order": {"agree": 1, "disagree": 0}, "mean_difference": -0.165, "mean_absolute_difference_as_percent_of_the_mean_size": 17.5, "mean_absolute_difference_in_changes_between_members_as_percent_of_their_mean_size": 36.0}}}]}